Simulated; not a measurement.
{"subject": "Segregation of Bi to the Σ5 (001) twist boundary of Mo (bcc)", "series": ["Guests at the Σ5 (001) twist boundary of Mo (bcc), in which the guest changes", "Bi at the grain boundaries of Mo (bcc), in which the boundary changes", "Bi at the Σ5 (001) twist boundary of bcc metals, in which the host changes"], "method": "Plane-wave PAW r²SCAN, at a cutoff of 450 eV, with no spin–orbit coupling, zero-point energy or entropy. The periodic cell has 164 sites and one guest for every 0.99 nm² of the boundary, 10.0 Å from its images. Its size is fixed, and its second boundary, whose atoms are held, is 13.1 Å away. The learned potential PET-MAD proposed forms at the boundary from 29 starts. r²SCAN relaxed 7 of those forms, mostly the likeliest to be lowest. The perfect crystal, in a cell of 128 sites, was searched likewise. The starts had the guest both on sites and in holes, and an atom that it replaces goes to the perfect crystal. The boundary has more symmetry than the whole cell, so some of the forms that were relaxed may be near copies. Only the lowest of any that match is listed. A guest beside a vacancy wasn't tried, and a large one may lie lower there. Relaxations ran to 0.015 eV/Å, looser than the program's default, on 4 k-points with a Gaussian smearing of 0.25 eV. Each energy is a single point on 22 k-points, at a smearing of 0.15 eV, with a search for lower electronic states, extrapolated to no smearing. In those the program solves a few k-points and interpolates to the rest, which isn't its default, and the search's trials take a coarser mesh. The other cells' meshes are about as dense. The other methods are such single points on r²SCAN's lowest structures, scaled to their own volume of Mo: PBEsol (300 eV, lengths × 0.9932) and RPBE (300 eV, lengths × 1.008). Neighbours are an element's atoms up to 1.25 times as far as its nearest. A segregation energy is a form's energy less that of the guest's lowest form in the perfect crystal, so a negative one means that the boundary binds it. Whether the guest would dissolve or precipitate isn't tested.", "known_errors": "In our tests on 14 cases in metals, twice the area moved the lowest segregation energy by 0.04 eV on average (6% of the mean size, and at most 0.20 eV), and the change in the work of separation by 0.05 eV on average (5% of the mean size, and at most 0.39 eV). Harder searches on other potentials found a form over 0.05 eV lower, in the bulk or at the boundary, in none of 40 random cases, and on the faces in 1 of 40.", "lab_check": "This sort missed its lab check, of segregation energies in metals. Differences between guests' enthalpies in one metal were off by 0.43 eV, or 139% of their measured size. The median of three of our higher-energy boundaries stood for a polycrystal. Ours is the lowest site's energy at 0 K, while a measurement is made hot, and averages over many sites.", "clean_boundary": {"method": "r²SCAN", "crystal": "bcc", "sigma": 5, "disorientation_deg": 36.87, "energy_J_m2": 2.285, "excess_volume_A": 0.18, "work_of_separation_J_m2": 4.71, "roomiest_hole_radius_A": 2.09, "roomiest_hole_radius_in_the_bulk_A": 1.76, "repeat_in_coincidence_cells": 1, "found_by": "A search of 1,030 trials on interatomic potentials, ranked by the learned PET-MAD, varied the grains' slide, the boundary's number of atoms and its repeat, at the crystal's composition. r²SCAN relaxed the lowest candidates, and this is the lowest of those that ended soundly, or the simplest that ties with it. Another form lies within 3% of its energy."}, "in_the_perfect_crystal": [{"form": "in place of Mo", "r²SCAN": {"site_without_the_guest": {"neighbours": "14 Mo at a mean 2.91 Å", "Voronoi_volume_A3": 15.6}, "guest_to_neighbours_A": {"Mo": [2.82, 2.82, 2.82, 2.82, 2.82, 2.82, 2.82, 2.82, 3.16, 3.16, 3.16, 3.16, 3.16, 3.16]}, "guest_Voronoi_volume_A3": 16.9, "largest_move_of_the_host_A": 0.09, "guest_Bader_charge_e": -0.39}}], "at_the_boundary": [{"form": "in place of Mo, on the plane (the roomiest site)", "r²SCAN": {"site_without_the_guest": {"neighbours": "12 Mo at a mean 2.93 Å", "Voronoi_volume_A3": 17.3}, "guest_to_neighbours_A": {"Mo": [2.78, 2.78, 2.93, 2.93, 2.95, 2.95, 2.96, 2.97, 3.08, 3.08, 3.28, 3.28]}, "guest_Voronoi_volume_A3": 18.8, "largest_move_of_the_host_A": 0.16, "guest_Bader_charge_e": -0.3, "segregation_energy_eV": -1.29}}, {"form": "in place of Mo, 1.7 Å from the plane", "r²SCAN": {"site_without_the_guest": {"neighbours": "9 Mo at a mean 2.83 Å", "Voronoi_volume_A3": 17.0}, "guest_off_that_site_A": 0.42, "guest_to_neighbours_A": {"Mo": [2.76, 2.76, 2.77, 2.87, 2.92, 2.95, 2.96, 3.04, 3.1, 3.16, 3.26, 3.38]}, "guest_Voronoi_volume_A3": 18.5, "largest_move_of_the_host_A": 0.24, "guest_Bader_charge_e": -0.31, "segregation_energy_eV": -1.15}}, {"form": "in place of Mo, 0.4 Å from the plane", "r²SCAN": {"site_without_the_guest": {"neighbours": "10 Mo at a mean 2.78 Å", "Voronoi_volume_A3": 15.8}, "guest_to_neighbours_A": {"Mo": [2.7, 2.77, 2.81, 2.82, 2.82, 2.87, 2.93, 3.01, 3.02, 3.09, 3.31]}, "guest_Voronoi_volume_A3": 18.0, "largest_move_of_the_host_A": 0.61, "guest_Bader_charge_e": -0.46, "segregation_energy_eV": -1.14}}, {"form": "in place of Mo, 1.9 Å from the plane (the tightest site)", "r²SCAN": {"site_without_the_guest": {"neighbours": "13 Mo at a mean 2.87 Å", "Voronoi_volume_A3": 15.3}, "guest_to_neighbours_A": {"Mo": [2.8, 2.8, 2.81, 2.81, 2.82, 2.82, 2.83, 2.83, 3.09, 3.1, 3.16, 3.29, 3.29]}, "guest_Voronoi_volume_A3": 17.1, "largest_move_of_the_host_A": 0.26, "guest_Bader_charge_e": -0.44, "segregation_energy_eV": -0.44}}], "lowest_form": {"segregation_energy_eV": {"r²SCAN": -1.29, "PBEsol": -1.24, "RPBE": -1.26}, "agreement": "The methods agree on the sign. In r²SCAN, PBEsol and RPBE the boundary binds the guest. They span 0.05 eV, or 4% of the largest."}, "cohesion": {"method": "The cell is parted at the weakest cut that was found for the clean boundary (others may be as weak) by 13 Å of vacuum, with a dipole correction, and relaxed. The change in the work of separation is the guest's energy on the faces less that in its lowest form at the boundary (Rice and Wang's measure), so a positive one strengthens it and a negative one embrittles it. This is ideal brittle parting, with no plasticity, and it matters only as far as the guest gathers there. r²SCAN relaxed 5 of the potential's forms on the faces.", "lab_check": "This sort passed its lab check, of the sign of a guest's effect on cohesion in metals. Most of those measurements are loose, and the size of the change is unchecked.", "doubts": ["Some of these results are doubtful; see the notes after them."], "with_the_guest_in_its_lowest_form_on_or_just_under_either_face": {"form": "in place of Mo, 0.4 Å beyond the outermost plane of a face", "r²SCAN": {"site_without_the_guest": {"neighbours": "5 Mo at a mean 2.61 Å"}, "guest_off_that_site_A": 0.42, "guest_to_neighbours_A": {"Mo": [2.9, 2.9, 2.9, 2.9, 3.19]}, "largest_move_of_the_host_A": 0.49, "guest_Bader_charge_e": -0.54, "change_in_work_function_eV": 0.34, "segregation_energy_eV": -4.92}, "change_in_work_of_separation_eV_per_guest": {"r²SCAN": -3.63, "PBEsol": -3.46, "RPBE": -3.4}, "at_this_coverage": {"r²SCAN": {"J_m2": -0.59, "percent_of_the_clean_work": -12.4}}, "agreement": "The methods agree on the sign. In r²SCAN, PBEsol and RPBE it lowers the work of separation of the boundary. They span 0.23 eV, or 6% of the largest."}, "with_the_guest_left_where_that_cut_finds_it": {"form": "in place of Mo, 0.7 Å beneath the outermost plane of a face, though open to the vacuum", "r²SCAN": {"site_without_the_guest": {"neighbours": "8 Mo at a mean 2.79 Å"}, "guest_off_that_site_A": 0.8, "guest_to_neighbours_A": {"Mo": [2.93, 3.0, 3.08, 3.1, 3.15, 3.18, 3.27, 3.33, 3.36]}, "largest_move_of_the_host_A": 0.49, "guest_Bader_charge_e": -0.27, "change_in_work_function_eV": 0.03, "segregation_energy_eV": -3.7}, "change_in_work_of_separation_eV_per_guest": {"r²SCAN": -2.4, "PBEsol": -2.38, "RPBE": -2.31}, "at_this_coverage": {"r²SCAN": {"J_m2": -0.39, "percent_of_the_clean_work": -8.2}}, "agreement": "The methods agree on the sign. In r²SCAN, PBEsol and RPBE it lowers the work of this parting, which isn't the easiest. They span 0.09 eV, or 4% of the largest."}, "notes_on_the_results": {"doubts": ["The host's moves on the faces count from a stored cell, which moves by up to 0.5 Å with no guest."]}}, "structure": {"about": "The lowest form at the boundary, relaxed in r²SCAN, in Å, from the guest outwards. The boundary is normal to z.", "cell": [[9.964, 0.0, 0.0], [0.0, 9.964, 0.0], [-1.984, 1.984, 26.197]], "atoms": "Bi 0.00 0.00 0.00; Mo 1.70 -0.87 2.01; Mo -0.87 1.70 -2.01; Mo -1.48 -1.75 1.82; Mo -1.75 -1.49 -1.82; Mo -2.88 0.46 -0.40; Mo 0.46 -2.89 0.40; Mo 2.10 0.60 -2.00; Mo 0.60 2.10 2.00; Mo 2.86 1.07 0.40; Mo 1.07 2.86 -0.40; Mo -2.32 1.26 1.95; Mo 1.25 -2.32 -1.95; Mo 0.13 -0.36 -3.46; Mo -0.36 0.13 3.46; Mo -1.88 3.32 -0.06; Mo 3.32 -1.88 0.06; Mo -2.09 -3.89 0.38; Mo -3.89 -2.08 -0.38; Mo 1.14 2.68 -3.43; Mo 0.62 -2.85 3.43; Mo -2.85 0.62 -3.43; Mo 2.68 1.15 3.43; Mo 3.16 -1.36 -3.43; Mo -1.36 3.16 3.43; Mo -3.34 -0.85 3.42; Mo -0.85 -3.34 -3.43; Mo -3.76 2.72 -1.94; Mo 2.72 -3.76 1.94; Mo 4.77 -0.01 1.73; Mo -0.01 4.77 -1.73; Mo 3.29 3.47 -1.74; Mo 3.48 3.28 1.74; Mo -4.62 2.21 0.39; Mo 2.22 -4.62 -0.39; Mo 4.94 -0.18 -1.70; Mo -0.19 4.95 1.70; Mo -1.84 3.64 -3.45; Mo 3.65 -1.84 3.45; Mo -0.86 1.65 -5.02; Mo 1.65 -0.86 5.03; Mo -1.35 -1.85 4.98; Mo -1.85 -1.35 -4.98; Mo 2.13 0.65 -5.02; Mo 0.65 2.13 5.02; Mo -3.82 -2.29 -3.40; Mo -2.29 -3.82 3.41; Mo 1.65 4.13 3.44; Mo 4.13 1.65 -3.44; Mo -4.40 -2.94 1.94; Mo -2.94 -4.41 -1.93; Mo 1.15 -2.34 -5.01; Mo -2.34 1.15 5.01; Mo 4.15 -3.34 -1.96; Mo -3.34 4.15 1.96; Mo -4.36 2.13 3.39; Mo 2.13 -4.37 -3.39; Mo 0.14 -0.34 -6.57; Mo -0.34 0.14 6.57; Mo -3.84 2.65 -5.01; Mo 2.65 -3.84 5.01; Mo 3.13 3.63 -4.96; Mo 3.63 3.13 4.96; Mo -4.90 -4.90 0.00; Mo 5.12 -0.34 -4.96; Mo -0.34 5.13 4.96; Mo 1.14 2.65 -6.56; Mo 2.65 1.14 6.57; Mo -2.85 0.65 -6.56; Mo 0.65 -2.85 6.56; Mo -2.85 -4.32 -5.01; Mo -4.32 -2.85 5.01; Mo 0.14 -5.31 -4.96; Mo -5.31 0.15 4.96; Mo 4.12 -3.34 -5.01; Mo -3.34 4.13 5.02; Mo 3.14 -1.34 -6.56; Mo -1.34 3.14 6.57; Mo -0.86 -3.33 -6.56; Mo -3.33 -0.85 6.56; Mo 5.11 4.64 -3.44; Mo 4.64 5.11 3.44; Mo -1.85 3.64 -6.57; Mo 3.64 -1.85 6.57; Mo 4.12 1.65 -6.56; Mo 1.65 4.13 6.56; Mo -3.84 -2.34 -6.56; Mo -2.34 -3.84 6.56; Mo -4.33 2.14 6.55; Mo 2.14 -4.33 -6.55; Mo -0.85 1.66 -8.16; Mo 1.66 -0.86 8.17; Mo -1.85 -1.34 -8.11; Mo -1.34 -1.85 8.11; Mo 2.14 0.64 -8.16; Mo 0.64 2.14 8.16; Mo 1.14 -2.34 -8.12; Mo -2.34 1.14 8.12; Mo -3.85 2.64 -8.12; Mo 2.64 -3.85 8.12; Mo 3.14 3.64 -8.11; Mo 3.64 3.13 8.11; Mo 5.13 -0.35 -8.11; Mo -0.35 5.13 8.11; Mo -4.34 -2.84 8.16; Mo -2.84 -4.34 -8.16; Mo -5.33 0.15 8.12; Mo 0.15 -5.33 -8.12; Mo 0.15 -0.31 -9.71; Mo -0.31 0.15 9.71; Mo 4.13 -3.32 -8.16; Mo -3.32 4.13 8.17; Mo 5.12 -5.32 -6.57; Mo -5.32 5.12 6.57; Mo -2.82 0.65 -9.69; Mo 1.14 2.60 -9.70; Mo 0.65 -2.82 9.69; Mo 2.61 1.14 9.71; Mo 3.13 -1.34 -9.70; Mo -1.34 3.13 9.70; Mo -0.87 -3.33 -9.69; Mo -3.33 -0.87 9.69; Mo -1.85 3.64 -9.70; Mo 3.64 -1.85 9.70; Mo 4.11 1.65 -9.69; Mo 1.65 4.11 9.69; Mo -3.85 -2.38 -9.70; Mo -2.38 -3.85 9.70; Mo 2.16 -4.33 -9.68; Mo -4.33 2.16 9.68; Mo -1.85 -1.34 -11.15; Mo -1.34 -1.85 11.15; Mo 1.04 -2.40 -11.17; Mo -2.40 1.04 11.18; Mo -1.00 1.80 -11.37; Mo 1.80 -1.00 11.37; Mo 2.29 0.50 -11.37; Mo 0.50 2.29 11.37; Mo -3.94 2.58 -11.17; Mo 2.58 -3.94 11.18; Mo 3.13 3.64 -11.15; Mo 3.64 3.13 11.15; Mo 5.13 -5.29 -9.71; Mo -5.29 5.13 9.71; Mo 5.23 -0.28 -11.17; Mo -0.28 5.23 11.18; Mo 0.25 -5.26 -11.17; Mo -5.26 0.25 11.18; Mo 3.98 -3.18 -11.37; Mo -3.18 3.98 11.37; Mo -2.69 -4.48 -11.37; Mo -4.48 -2.69 11.37; Mo 0.08 -0.10 -12.71; Mo -0.10 0.08 12.71; Mo 1.20 2.40 -12.71; Mo 2.40 1.20 12.71; Mo -2.77 0.23 -13.10; Mo -0.93 -2.92 -13.10; Mo -3.78 -2.59 -12.71; Mo -2.59 -3.78 12.71; Mo 4.05 2.07 -13.10; Mo 2.21 -4.75 -13.10; Mo 5.06 -5.08 -12.71; Mo -5.08 5.06 12.71"}, "run_times": ["relaxations with the learned potential PET-MAD, which propose the guest's sites, 3 runs (128 to 164 atoms): 125 to 320 s each on 16 vCPUs (AMD EPYC).", "r²SCAN relaxation, 4 runs (128 to 129 atoms): 174 to 553 s each on 8 vCPUs (AMD EPYC).", "r²SCAN single point, with a search for lower electronic states, in the DFT code, 10 runs (128 to 164 atoms): 340 to 2,048 s each on 16 vCPUs (AMD EPYC, Intel Xeon, Intel Xeon 6975P-C).", "PBEsol stresses of the perfect crystal, for its lattice, in the DFT code (1 atoms): 5 s on 16 vCPUs (AMD EPYC).", "PBEsol single point, with a search for lower electronic states, in the DFT code, 3 runs (128 to 164 atoms): 144 to 1,041 s each on 16 vCPUs (AMD EPYC, Intel Xeon).", "RPBE stresses of the perfect crystal, for its lattice, in the DFT code (1 atoms): 4 s on 16 vCPUs (AMD EPYC).", "RPBE single point, with a search for lower electronic states, in the DFT code, 3 runs (128 to 164 atoms): 100 to 888 s each on 16 vCPUs (AMD EPYC, Intel Xeon).", "r²SCAN relaxation, 15 runs (164 atoms): 303 to 2,799 s each on 16 vCPUs (AMD EPYC, AMD EPYC 9755, Intel Xeon).", "PBEsol single point, with a search for lower electronic states, in the DFT code, 2 runs (164 atoms): 26 to 29 s each on one H200.", "RPBE single point, with a search for lower electronic states, in the DFT code, 2 runs (164 atoms): 26 to 32 s each on one H200.", "r²SCAN relaxation (164 atoms): 37 s on one H200.", "r²SCAN relaxation, 4 runs (164 to 165 atoms): 21 to 30 s each on one H100.", "r²SCAN single point, with a search for lower electronic states, in the DFT code (164 atoms): 82 s on one H200.", "r²SCAN single point, with a search for lower electronic states, in the DFT code, 2 runs (164 atoms): 93 to 103 s each on one H100.", "PBEsol single point, with a search for lower electronic states, in the DFT code, 2 runs (164 atoms): 32 to 33 s each on one H100.", "RPBE single point, with a search for lower electronic states, in the DFT code, 2 runs (164 atoms): 37 to 42 s each on one H100."]}